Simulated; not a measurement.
{"material": "Cmcm Al₂TiO₅(011) on Fm-3m PbSe(111)", "family": "junctions of semiconductors and insulators", "design": {"substrate": "PbSe", "film": "Al2TiO5", "fit": 1}, "method": "One abrupt interface between two stoichiometric slabs in vacuum, at 0 K, with the film strained to the substrate. Indices are on the axes of each space group's standard setting. Each crystal was relaxed beforehand in r²SCAN+rVV10 in VASP. The learned potential PET-MAD ranked its faces and endings, and with D3 chose the arrangement, and but for magnetic metals and some other magnets set the film's thinning and inner displacements and each slab's far face, which DFT holds as they are. r²SCAN+rVV10 in our DFT code (PAW, 480 eV, dipole correction) relaxed up to 6 Å on each side of the interface, and the same atoms of each slab alone, for up to three pairs of endings. The values are those of the pair with the highest work of separation less the cost of its two cuts, which is the potential's less what the bare slabs gain in DFT. Band edges are those of the unstrained bulk crystals in HSE06, plus any spin–orbit shift, lined up by the atoms' potentials in each slab's middle, and followed to the interface along any field there. The spin–orbit shifts of PbSe are HSE06's own, on that build. They're how far the whole zone's edges move, against the mean potential, when the coupling is turned on.", "check_against_measurements": {"summary": "The valence offsets were compared with published measurements on 103 pairs, whatever face was measured, and the conduction offsets on 40, many of them derived from measured gaps. They were 0.91 and 0.93 eV off (root mean square). Half of the valence offsets were within 0.38 eV, but 19 missed by over 1 eV, and the worst by 3.9 eV. Sorted afterwards, those with a face that is said to be made neutral by a partly filled plane, or with a warning of a field, did no better than predicting no change, and those with a gap of over 6 eV were about 1.2 eV off. The work and the dipole are unchecked. About a fifth of the library was added after this comparison: most of its magnets, ordered alloys and semimetals, every crystal of over 24 atoms, and those with Pr, Nd or a noble gas.", "properties": {"valence offset": {"bar": "missed, with a mean error in a change of 0.92 eV, against a bar of 0.35 and 1.76 for predicting no change", "least_change_taken_as_resolved": "0.95 eV"}, "conduction offset": {"bar": "missed, with a mean error in a change of 0.70 eV, against a bar of 0.35 and 1.42 for predicting no change", "least_change_taken_as_resolved": "0.95 eV"}}}, "known_limit": "Our DFT code often warns that a k-mesh, which is shifted off Γ, lacks the crystal's symmetry. For 107 bulk crystals with that warning, the HSE06 gaps were within 0.1 eV of VASP's. Its effect on the slabs is untested.", "warnings": ["Nothing tests how far the two crystals would react in time, or whether this interface could be grown. Other faces, endings or oxygen contents can give very different values."], "caution": "Some of these results are doubtful; see the notes after them.", "substrate": {"formula": "PbSe", "space_group": "Fm-3m", "lattice_lengths_A": [6.145, 6.145, 6.145], "face": "(111)", "cells_in_the_ending": 2, "outer_planes_before_relaxing": "Pb, Se₂ at 1.8 Å", "on_the_relaxed_bare_face": "each element's outermost atom lies at a depth of 0.0 Å for Pb and 1.3 Å for Se", "hse06_gap_eV": 0.15, "r2scan_rvv10_gap_without_spin_orbit_coupling_eV": 0.57, "spin_orbit_coupling_included": true, "bare_ionisation_energy_eV": 4.07, "bare_electron_affinity_eV": 3.92}, "film": {"formula": "Al2TiO5", "space_group": "Cmcm", "lattice_lengths_A": [3.59, 9.327, 9.641], "face": "(011)", "cells_in_the_ending": 1, "outer_planes_before_relaxing": "O, AlTiO at 0.6 Å, O₂ at 1.0 Å, Al at 1.4 Å (the cut goes through a plane of O₂, and leaves it partly filled, with O)", "on_the_relaxed_bare_face": "each element's outermost atom lies at a depth of 0.0 Å for O, 0.4 Å for Ti and 0.7 Å for Al", "note": "The lattice lengths are the unstrained crystal's, and the bare levels the strained film's.", "hse06_gap_eV": 4.72, "r2scan_rvv10_gap_without_spin_orbit_coupling_eV": 3.43, "spin_orbit_coupling_included": false, "bare_ionisation_energy_eV": 7.74, "bare_electron_affinity_eV": 3.02}, "fit": "2 cells of Al₂TiO₅(011) on 6 of PbSe(111), with [100] along [11-2], in 98.1 Å² and 276 atoms; the film is strained by +4.8% and −2.8% in the plane and −0.9% along its normal", "values": {"valence_offset_eV": -3.53, "conduction_offset_eV": 1.03, "work_of_separation_J_per_m2": 0.26, "shortest_distance_across_A": 2.81, "interface_dipole_eV": 0.14, "alignment": "straddling (type I), with the lower conduction edge in PbSe and the higher valence edge in PbSe"}, "standard_errors": {}, "definitions": {"valence_offset_eV": "The film's valence edge less the substrate's.", "conduction_offset_eV": "The film's conduction edge less the substrate's.", "work_of_separation_J_per_m2": "The energy to part the interface into two relaxed slabs, with the film still strained.", "shortest_distance_across_A": "The shortest distance between an atom of the substrate and one of the film.", "interface_dipole_eV": "How far joining raises the film's levels against the substrate's, from where a common vacuum level puts them."}, "search": ["the learned potential PET-MAD, with D3's dispersion, relaxed 32 placings, and has a work of separation of 0.36 J/m² for this one", "PbSe(111) is made neutral by a partly filled outer plane, and ends, before relaxing and in 2 cells of its face, in Pb, Se₂ at 1.8 Å", "Al₂TiO₅ ends, before relaxing and in one cell of its face, in O, AlTiO at 0.6 Å, O₂ at 1.0 Å, Al at 1.4 Å (the cut goes through a plane of O₂, and leaves it partly filled, with O)"], "other_endings": [], "bonding": "shortest distance across 2.81 Å (O–Pb, the film's atom first); contacts within 1.17 times their covalent radii and 0.7 Å of both atoms' shortest: Al–Pb 1.0 per nm² at 2.83 Å", "structure": {"cell_A": [[-6.518, -3.763, 0.0], [6.518, -11.289, 0.0], [0.0, 0.0, 60.48]], "symbols": "Pb Se Se Pb Pb Se Se Pb Pb Se Se Pb Pb Se Se Pb Pb Se Se Pb Pb Se Se Pb Pb Se Se Pb Pb Se Se Pb Pb Se Se Pb Pb Se Se Pb Pb Se Se Pb Pb Se Se Pb Pb Se Se Pb Pb Se Se Pb Pb Se Se Pb Pb Se Se Pb Pb Se Se Pb Pb Se Se Pb Pb Se Se Pb Pb Se Se Pb Pb Se Se Pb O Ti O Al O O Al O O Al O O Al O Ti O O Ti O Al O O Al O O Al O O Al O Ti O O Ti O Al O O Al O O Al O O Al O Ti O O Ti O Al O O Al O O Al O O Al O Ti O O Ti O Al O O Al O O Al O O Al O Ti O O Ti O Al O O Al O O Al O O Al O Ti O O Ti O Al O O Al O O Al O O Al O Ti O O Ti O Al O O Al O O Al O O Al O Ti O O Ti O Al O O Al O O Al O O Al O Ti O O Ti O Al O O Al O O Al O O Al O Ti O O Ti O Al O O Al O O Al O O Al O Ti O O Ti O Al O O Al O O Al O O Al O Ti O", "substrate_atoms": 84, "positions_from_the_learned_potential_A": [[2.07, -8.84, 7.31], [0.06, -9.99, 8.8], [2.08, -6.32, 8.68], [4.33, -7.54, 10.62], [-0.06, -7.55, 10.48], [2.23, -8.75, 12.38], [-2.22, -8.81, 12.31], [-0.0, -10.03, 14.12], [2.17, -6.27, 14.12], [4.35, -7.53, 15.89], [-0.0, -7.53, 15.89], [2.17, -8.78, 17.67], [-2.17, -8.78, 17.67], [-0.0, -10.03, 19.44], [2.17, -6.27, 19.44], [4.35, -7.53, 21.21], [-0.0, -7.53, 21.21], [2.17, -8.78, 22.99], [-2.17, -8.78, 22.99], [-0.0, -10.03, 24.76], [2.17, -6.27, 24.76], [-2.11, -11.27, 26.51], [-0.06, -7.56, 26.47], [2.21, -8.67, 28.33], [-2.22, -8.73, 28.32], [0.0, -9.93, 30.03], [2.09, -6.33, 30.1], [0.14, -7.57, 31.66], [-0.1, -5.08, 7.31], [-2.11, -6.23, 8.8], [-0.09, -2.56, 8.68], [2.16, -3.78, 10.62], [-2.23, -3.79, 10.48], [0.05, -4.98, 12.38], [-4.4, -5.05, 12.31], [-2.17, -6.27, 14.12], [-0.0, -2.51, 14.12], [2.17, -3.76, 15.89], [-2.17, -3.76, 15.89], [-0.0, -5.02, 17.67], [-4.35, -5.02, 17.67], [-2.17, -6.27, 19.44], [-0.0, -2.51, 19.44], [2.17, -3.76, 21.21], [-2.17, -3.76, 21.21], [-0.0, -5.02, 22.99], [-4.35, -5.02, 22.99], [-2.17, -6.27, 24.76], [-0.0, -2.51, 24.76], [-4.32, -7.49, 26.53], [-2.19, -3.79, 26.43], [0.03, -5.02, 28.43], [-4.36, -5.07, 28.37], [-2.04, -6.34, 30.22], [-0.0, -2.49, 29.95], [-1.98, -3.75, 31.63], [-2.28, -1.32, 7.31], [2.24, -13.75, 8.8], [4.26, -10.09, 8.68], [-0.01, -0.01, 10.62], [2.11, -11.32, 10.48], [4.4, -12.51, 12.38], [-0.05, -12.57, 12.31], [2.17, -13.8, 14.12], [4.35, -10.03, 14.12], [-0.0, -0.0, 15.89], [2.17, -11.29, 15.89], [-2.17, -1.25, 17.67], [-0.0, -12.54, 17.67], [2.17, -13.8, 19.44], [4.35, -10.03, 19.44], [-0.0, -0.0, 21.21], [2.17, -11.29, 21.21], [-2.17, -1.25, 22.99], [-0.0, -12.54, 22.99], [-4.35, -2.51, 24.76], [4.35, -10.03, 24.76], [-6.47, -3.75, 26.57], [2.13, -11.31, 26.46], [-2.11, -1.29, 28.36], [0.01, -12.58, 28.23], [2.19, -13.78, 30.26], [4.35, -10.06, 29.93], [2.23, -11.14, 31.23], [-0.33, -14.08, 53.17], [1.01, -12.64, 52.73], [0.13, -11.11, 52.91], [-5.98, -4.28, 52.45], [-4.44, -3.19, 52.4], [-5.09, -5.83, 52.28], [2.71, -8.05, 51.78], [1.8, -6.48, 51.7], [-2.27, -10.72, 51.53], [-3.21, -9.08, 51.21], [1.05, -12.7, 50.95], [-6.05, -4.16, 50.6], [-4.52, -3.06, 50.41], [-4.05, -7.64, 50.53], [-4.96, -6.06, 50.55], [-0.23, -10.49, 49.94], [-3.57, -4.7, 49.93], [-2.08, -11.04, 49.45], [-2.99, -9.47, 49.42], [3.97, -10.22, 49.28], [-1.07, -12.79, 49.07], [4.87, -11.77, 48.8], [-3.82, -8.05, 48.6], [-4.75, -6.43, 48.31], [-2.27, -6.97, 48.26], [-3.23, -5.29, 47.98], [-2.11, -10.99, 47.65], [3.83, -10.0, 47.38], [-1.21, -12.55, 47.14], [-0.79, -2.06, 47.05], [1.6, -13.63, 46.98], [-3.44, -8.7, 46.67], [-0.27, -14.18, 46.48], [-2.05, -7.36, 46.17], [-2.91, -5.77, 46.09], [-2.5, -10.33, 46.01], [-1.02, -9.12, 45.76], [-1.59, -11.88, 45.49], [-0.48, -2.53, 45.24], [-1.43, -0.87, 44.92], [-5.48, -5.17, 44.9], [0.09, -14.8, 44.58], [-2.06, -7.32, 44.33], [-2.63, -10.09, 44.06], [-1.15, -8.88, 43.82], [-0.74, -13.44, 43.73], [-1.6, -11.85, 43.65], [-3.38, -5.03, 43.35], [-0.21, -10.51, 43.15], [-5.25, -5.57, 42.85], [-6.12, -3.98, 42.77], [0.81, -4.78, 42.68], [-4.23, -7.33, 42.44], [1.72, -6.33, 42.17], [-0.43, -13.91, 41.91], [-1.38, -12.25, 41.6], [1.1, -12.79, 41.58], [0.15, -11.13, 41.26], [-5.26, -5.54, 41.01], [0.68, -4.54, 40.74], [-4.36, -7.09, 40.49], [2.58, -7.89, 40.4], [-1.55, -8.18, 40.33], [-0.07, -14.53, 40.02], [-3.42, -8.72, 39.83], [1.32, -13.19, 39.52], [0.45, -11.6, 39.45], [-5.65, -4.87, 39.36], [-4.17, -3.66, 39.12], [-4.74, -6.43, 38.85], [2.89, -8.36, 38.54], [1.93, -6.69, 38.22], [-2.11, -10.99, 38.17], [-3.04, -9.37, 37.91], [1.31, -13.19, 37.68], [-5.78, -4.64, 37.42], [-4.31, -3.44, 37.22], [-3.86, -7.96, 37.06], [-4.77, -6.39, 37.06], [-0.02, -10.84, 36.55], [-3.37, -5.06, 36.55], [-1.9, -11.36, 35.95], [-2.81, -9.78, 35.95], [4.18, -10.58, 36.11], [-0.81, -13.25, 35.88], [-1.35, -0.96, 35.56], [-3.65, -8.34, 35.28], [-4.6, -6.7, 34.95], [-2.14, -7.19, 34.76], [-3.06, -5.61, 34.73], [-1.77, -11.58, 34.2], [4.1, -10.48, 34.1], [-0.88, -13.12, 34.04], [-0.49, -2.6, 33.54], [-4.64, -2.92, 33.76], [-0.01, -14.64, 33.36], [2.93, -12.2, 53.17], [4.27, -10.75, 52.73], [3.39, -9.23, 52.91], [-2.72, -2.4, 52.45], [-1.18, -1.31, 52.4], [-1.83, -3.95, 52.28], [-0.55, -9.93, 51.78], [-1.46, -8.36, 51.7], [0.99, -8.84, 51.53], [0.05, -7.2, 51.21], [4.31, -10.82, 50.95], [-2.79, -2.28, 50.6], [-1.26, -1.18, 50.41], [-0.79, -5.76, 50.53], [-1.7, -4.18, 50.55], [3.03, -8.61, 49.94], [-0.31, -2.82, 49.93], [1.18, -9.15, 49.45], [0.27, -7.59, 49.42], [0.71, -12.11, 49.28], [2.19, -10.91, 49.07], [1.61, -13.65, 48.8], [-0.56, -6.17, 48.6], [-1.49, -4.55, 48.31], [0.99, -5.09, 48.26], [0.03, -3.41, 47.98], [1.15, -9.11, 47.65], [0.58, -11.88, 47.38], [2.05, -10.67, 47.14], [-4.05, -3.94, 47.05], [4.86, -11.75, 46.98], [-0.18, -6.82, 46.67], [2.99, -12.3, 46.48], [1.21, -5.48, 46.17], [0.35, -3.88, 46.09], [0.76, -8.45, 46.01], [2.24, -7.24, 45.76], [1.67, -10.0, 45.49], [-3.74, -4.41, 45.24], [-4.69, -2.75, 44.92], [-2.22, -3.29, 44.9], [3.35, -12.92, 44.58], [1.2, -5.44, 44.33], [0.63, -8.21, 44.06], [2.11, -7.0, 43.82], [2.52, -11.56, 43.73], [1.66, -9.96, 43.65], [-0.12, -3.15, 43.35], [3.05, -8.63, 43.15], [-1.99, -3.69, 42.85], [-2.86, -2.1, 42.77], [-2.45, -6.66, 42.68], [-0.97, -5.45, 42.44], [-1.54, -8.21, 42.17], [2.83, -12.03, 41.91], [1.88, -10.37, 41.6], [4.36, -10.91, 41.58], [3.41, -9.25, 41.26], [-2.01, -3.66, 41.01], [-2.58, -6.42, 40.74], [-1.1, -5.21, 40.49], [-0.68, -9.77, 40.4], [1.71, -6.3, 40.33], [3.19, -12.65, 40.02], [-0.16, -6.84, 39.83], [4.58, -11.31, 39.52], [3.71, -9.72, 39.45], [-2.39, -2.99, 39.36], [-0.91, -1.78, 39.12], [-1.49, -4.55, 38.85], [-0.37, -10.24, 38.54], [-1.33, -8.57, 38.22], [1.15, -9.11, 38.17], [0.21, -7.48, 37.92], [4.58, -11.3, 37.69], [-2.53, -2.76, 37.41], [-1.04, -1.56, 37.24], [-0.61, -6.08, 37.07], [-1.52, -4.51, 37.06], [3.23, -8.96, 36.56], [-0.11, -3.19, 36.55], [1.35, -9.47, 35.97], [0.45, -7.9, 35.94], [0.91, -12.48, 36.1], [2.45, -11.38, 35.91], [-4.66, -2.88, 35.53], [-0.39, -6.46, 35.29], [-1.33, -4.83, 34.94], [1.12, -5.31, 34.75], [0.21, -3.72, 34.73], [1.49, -9.7, 34.21], [0.86, -12.36, 34.07], [2.39, -11.26, 34.09], [-3.69, -4.45, 33.53], [-1.32, -1.0, 33.81], [3.31, -12.8, 33.4]], "relaxed_positions_A": [[2.07, -8.84, 7.31], [0.06, -9.99, 8.8], [2.08, -6.32, 8.68], [4.33, -7.54, 10.62], [-0.06, -7.55, 10.48], [2.23, -8.75, 12.38], [-2.22, -8.81, 12.31], [0.0, -10.03, 14.12], [2.17, -6.27, 14.12], [4.35, -7.53, 15.89], [0.0, -7.53, 15.89], [2.17, -8.78, 17.67], [-2.17, -8.78, 17.67], [0.0, -10.03, 19.44], [2.17, -6.27, 19.44], [4.35, -7.53, 21.21], [0.0, -7.53, 21.21], [2.17, -8.78, 22.99], [-2.17, -8.78, 22.99], [0.0, -10.03, 24.76], [2.17, -6.27, 24.76], [-2.13, -11.29, 26.54], [-0.04, -7.55, 26.5], [2.23, -8.68, 28.32], [-2.19, -8.73, 28.23], [-0.04, -9.96, 30.04], [2.13, -6.31, 30.1], [0.14, -7.55, 31.57], [-0.1, -5.08, 7.31], [-2.11, -6.23, 8.8], [-0.09, -2.56, 8.68], [2.16, -3.78, 10.62], [-2.23, -3.79, 10.48], [0.05, -4.98, 12.38], [-4.4, -5.05, 12.31], [-2.17, -6.27, 14.12], [0.0, -2.51, 14.12], [2.17, -3.76, 15.89], [-2.17, -3.76, 15.89], [0.0, -5.02, 17.67], [-4.35, -5.02, 17.67], [-2.17, -6.27, 19.44], [0.0, -2.51, 19.44], [2.17, -3.76, 21.21], [-2.17, -3.76, 21.21], [0.0, -5.02, 22.99], [-4.35, -5.02, 22.99], [-2.17, -6.27, 24.76], [0.0, -2.51, 24.76], [-4.34, -7.49, 26.56], [-2.21, -3.78, 26.5], [0.06, -5.01, 28.4], [-4.34, -5.04, 28.29], [-2.09, -6.38, 30.16], [0.02, -2.48, 29.99], [-1.97, -3.8, 31.49], [-2.28, -1.32, 7.31], [2.24, -13.75, 8.8], [4.26, -10.09, 8.68], [-0.01, -0.01, 10.62], [2.11, -11.32, 10.48], [4.4, -12.51, 12.38], [-0.05, -12.57, 12.31], [2.17, -13.8, 14.12], [4.35, -10.03, 14.12], [0.0, 0.0, 15.89], [2.17, -11.29, 15.89], [-2.17, -1.25, 17.67], [0.0, -12.54, 17.67], [2.17, -13.8, 19.44], [4.35, -10.03, 19.44], [0.0, 0.0, 21.21], [2.17, -11.29, 21.21], [-2.17, -1.25, 22.99], [0.0, -12.54, 22.99], [-4.35, -2.51, 24.76], [4.35, -10.03, 24.76], [-6.5, -3.77, 26.59], [2.13, -11.31, 26.5], [-2.08, -1.26, 28.38], [0.01, -12.55, 28.2], [2.14, -13.81, 30.39], [4.37, -10.04, 30.01], [2.2, -11.1, 31.23], [-0.33, -14.08, 53.17], [1.01, -12.64, 52.72], [0.13, -11.12, 52.91], [-5.98, -4.29, 52.44], [-4.44, -3.2, 52.4], [-5.09, -5.84, 52.28], [2.71, -8.06, 51.78], [1.8, -6.49, 51.7], [-2.27, -10.73, 51.53], [-3.21, -9.09, 51.2], [1.05, -12.71, 50.95], [-6.05, -4.17, 50.6], [-4.52, -3.07, 50.41], [-4.05, -7.65, 50.52], [-4.96, -6.07, 50.55], [-0.22, -10.5, 49.94], [-3.57, -4.7, 49.93], [-2.08, -11.04, 49.45], [-2.99, -9.48, 49.41], [3.97, -10.23, 49.27], [-1.07, -12.79, 49.06], [4.87, -11.78, 48.8], [-3.81, -8.05, 48.6], [-4.75, -6.44, 48.3], [-2.27, -6.97, 48.26], [-3.23, -5.3, 47.97], [-2.11, -11.0, 47.65], [3.84, -10.01, 47.38], [-1.2, -12.56, 47.14], [-0.79, -2.07, 47.05], [1.6, -13.64, 46.97], [-3.44, -8.71, 46.67], [-0.26, -14.18, 46.47], [-2.04, -7.37, 46.17], [-2.91, -5.77, 46.09], [-2.5, -10.33, 46.0], [-1.02, -9.13, 45.76], [-1.59, -11.89, 45.49], [-0.48, -2.54, 45.24], [-1.43, -0.88, 44.92], [-5.47, -5.18, 44.9], [0.1, -14.8, 44.58], [-2.06, -7.33, 44.33], [-2.63, -10.1, 44.06], [-1.15, -8.89, 43.81], [-0.74, -13.45, 43.72], [-1.6, -11.85, 43.65], [-3.38, -5.04, 43.34], [-0.21, -10.51, 43.15], [-5.25, -5.58, 42.84], [-6.12, -3.98, 42.77], [0.82, -4.78, 42.68], [-4.23, -7.34, 42.44], [1.72, -6.34, 42.17], [-0.43, -13.92, 41.91], [-1.38, -12.26, 41.59], [1.1, -12.79, 41.58], [0.15, -11.13, 41.26], [-5.26, -5.54, 41.0], [0.68, -4.55, 40.73], [-4.36, -7.1, 40.49], [2.58, -7.9, 40.4], [-1.55, -8.18, 40.33], [-0.07, -14.54, 40.02], [-3.42, -8.73, 39.83], [1.32, -13.2, 39.52], [0.45, -11.6, 39.45], [-5.65, -4.88, 39.36], [-4.17, -3.67, 39.11], [-4.75, -6.43, 38.86], [2.9, -8.37, 38.52], [1.93, -6.7, 38.23], [-2.11, -10.99, 38.19], [-3.04, -9.38, 37.89], [1.31, -13.18, 37.69], [-5.78, -4.64, 37.44], [-4.31, -3.43, 37.2], [-3.86, -7.96, 37.09], [-4.78, -6.39, 37.05], [-0.02, -10.84, 36.57], [-3.37, -5.06, 36.56], [-1.89, -11.37, 35.94], [-2.81, -9.78, 35.98], [4.19, -10.6, 36.08], [-0.81, -13.24, 35.88], [-1.35, -0.94, 35.57], [-3.64, -8.35, 35.29], [-4.59, -6.71, 34.99], [-2.14, -7.19, 34.8], [-3.06, -5.62, 34.73], [-1.77, -11.57, 34.2], [4.1, -10.46, 34.12], [-0.88, -13.12, 34.02], [-0.47, -2.57, 33.59], [-4.64, -2.91, 33.73], [-0.02, -14.63, 33.37], [2.93, -12.2, 53.17], [4.27, -10.76, 52.72], [3.39, -9.24, 52.91], [-2.72, -2.41, 52.44], [-1.18, -1.32, 52.4], [-1.83, -3.96, 52.28], [-0.55, -9.94, 51.78], [-1.46, -8.37, 51.7], [0.99, -8.85, 51.53], [0.05, -7.21, 51.2], [4.31, -10.83, 50.95], [-2.79, -2.29, 50.6], [-1.26, -1.18, 50.41], [-0.79, -5.76, 50.52], [-1.7, -4.18, 50.55], [3.03, -8.61, 49.94], [-0.31, -2.82, 49.93], [1.18, -9.16, 49.45], [0.27, -7.59, 49.41], [0.71, -12.11, 49.27], [2.19, -10.91, 49.06], [1.61, -13.66, 48.8], [-0.56, -6.17, 48.6], [-1.49, -4.56, 48.3], [0.99, -5.09, 48.26], [0.03, -3.42, 47.97], [1.15, -9.12, 47.65], [0.58, -11.89, 47.38], [2.06, -10.67, 47.14], [-4.05, -3.95, 47.05], [4.86, -11.76, 46.97], [-0.18, -6.83, 46.67], [2.99, -12.3, 46.47], [1.21, -5.49, 46.17], [0.35, -3.89, 46.09], [0.76, -8.45, 46.0], [2.24, -7.24, 45.76], [1.67, -10.01, 45.49], [-3.74, -4.42, 45.24], [-4.69, -2.76, 44.92], [-2.21, -3.29, 44.9], [3.35, -12.92, 44.58], [1.2, -5.45, 44.33], [0.63, -8.22, 44.06], [2.11, -7.0, 43.81], [2.52, -11.57, 43.72], [1.66, -9.97, 43.65], [-0.12, -3.16, 43.34], [3.05, -8.63, 43.15], [-1.99, -3.7, 42.84], [-2.86, -2.1, 42.77], [-2.44, -6.66, 42.68], [-0.97, -5.46, 42.44], [-1.54, -8.22, 42.17], [2.83, -12.04, 41.91], [1.88, -10.38, 41.59], [4.36, -10.91, 41.58], [3.41, -9.25, 41.26], [-2.0, -3.66, 41.0], [-2.57, -6.43, 40.73], [-1.1, -5.22, 40.49], [-0.68, -9.78, 40.4], [1.71, -6.3, 40.33], [3.19, -12.66, 40.02], [-0.16, -6.84, 39.83], [4.58, -11.32, 39.52], [3.71, -9.72, 39.45], [-2.39, -2.99, 39.36], [-0.91, -1.79, 39.11], [-1.49, -4.55, 38.85], [-0.37, -10.25, 38.52], [-1.33, -8.58, 38.23], [1.15, -9.11, 38.19], [0.22, -7.5, 37.89], [4.57, -11.29, 37.7], [-2.53, -2.76, 37.43], [-1.05, -1.55, 37.22], [-0.61, -6.07, 37.09], [-1.52, -4.5, 37.05], [3.24, -8.96, 36.57], [-0.11, -3.18, 36.56], [1.36, -9.49, 35.96], [0.45, -7.9, 35.98], [0.92, -12.5, 36.07], [2.45, -11.37, 35.89], [-4.66, -2.85, 35.53], [-0.39, -6.47, 35.3], [-1.33, -4.83, 34.97], [1.12, -5.31, 34.8], [0.21, -3.73, 34.74], [1.48, -9.68, 34.23], [0.85, -12.35, 34.09], [2.39, -11.25, 34.05], [-3.73, -4.45, 33.58], [-1.32, -1.01, 33.79], [3.32, -12.8, 33.44]], "largest_force_eV_per_A": 0.026}, "notes_on_the_results": {"warnings": ["PbSe's bare levels, and so the dipole, are those of its partly filled plane, and may be far from a real surface's. So may the line-up, where the crystals hardly bond.", "Spin–orbit coupling may close or invert PbSe's gap, so its edges may be out by a few tenths of an eV.", "Al₂TiO₅'s bare levels, and so the dipole, are those of its partly filled plane, and may be far from a real surface's. So may the line-up, where the crystals hardly bond.", "The comparison with measurements had no search of the whole zone, and took every spin–orbit shift from r²SCAN, so it doesn't test how the edges of PbSe are found here."]}, "run_times": ["structure search with the learned potential PET-MAD and D3 (276 atoms): 1,396 s on 16 vCPUs (AMD EPYC).", "r²SCAN+rVV10 potentials and edges of a bulk crystal in our DFT code, 2 runs (2 to 16 atoms): 4 to 7 s each on 16 vCPUs (AMD EPYC).", "HSE06 band edges of a bulk crystal in our DFT code, 2 runs (2 to 16 atoms): 6 to 11 s each on 16 vCPUs (AMD EPYC).", "r²SCAN+rVV10 relaxation of a slab in our DFT code, 3 runs (84 to 276 atoms): 122 to 1,249 s each on 16 vCPUs (AMD EPYC, Intel Xeon).", "r²SCAN+rVV10 single point of a slab in our DFT code (276 atoms): 431 s on 60 vCPUs (Intel Xeon).", "r²SCAN+rVV10 single point of a slab in our DFT code, 2 runs (84 to 192 atoms): 108 to 170 s each on 16 vCPUs (AMD EPYC, Intel Xeon).", "HSE06 band edges of PbSe, at listed points and over the zone, in our DFT code (2 atoms): 9 s on 16 vCPUs (Intel Xeon).", "HSE06 band edges of PbSe over the zone, without and with spin–orbit coupling, each started from r²SCAN, in our DFT code (2 atoms): 41 s on 16 vCPUs (Intel Xeon).", "HSE06 band edges of Al₂TiO₅, at listed points and over the zone, in our DFT code (16 atoms): 12 s on 16 vCPUs (AMD EPYC)."]}